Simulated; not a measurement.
{"reaction": "MoH2Cp2 + SiCl(OSiH3)3 → MoH2CpCl + Si(OSiH3)3(cyclo[CHCHCHCHCH])", "site": "SiCl(OSiH3)3 stands for a chloride. The surface is silica.", "what": "Exchange. It breaks Mo–C and Si–Cl, and makes Mo–Cl and Si–C.", "abbreviations": {"Cp": "cyclopentadienyl, C5H5"}, "about": "In area-selective deposition, unwanted growth often starts at a few sites or flaws of the surface that should stay bare. This is one first reaction at such a site, of a precursor, a fragment of one, an inhibitor, a co-reactant or a by-product. The second reactant is a small molecule that stands for one site of a surface, and its other groups only cap the bonds that would go on into the solid. It's free in the gas, so it lacks the solid's stiffness, crowding and neighbouring sites, and a cap that bends round and binds can set a value or a trend. Each molecule is taken as a monomer, though some dimerise, as many of Al's do. The entropies and rates are those of two free molecules, so they don't give a chance of sticking to a surface. The reaction was listed by rule, so the same pair may react faster in another way, and its molecules may never have been made. A complex may be held by a cap, and needn't be the lowest. Formulas show which atoms were joined at the start, and no multiple bonds.", "method": {"program": "PySCF 2.15.1, in Gaussian basis sets with density fitting. Elements beyond Kr have scalar-relativistic core potentials, and lighter ones no relativity.", "search": "The learned potential OrbMol-v2 searched each molecule's shapes, conformers and spins. It sought the path from random guesses with the bonds half made, and by drawing the free molecules together, and followed each saddle down on both sides. Isomers of one complex are taken to interconvert freely.", "structures": "The lowest few forms of each molecule and the lowest path's saddles were relaxed in ωB97X-D3(BJ), in def2-TZVP with def2-SVP on C and H. So were that path's intermediates, and the reactants' complex and the deepest one where the potential binds them by over 34 kJ/mol, in one whole spin. That functional also gave the harmonic vibrations (by finite differences), the dipoles, the Mayer bond orders and the Hirshfeld charges, whose free atoms are spherical, spin-restricted Hartree–Fock ones.", "energies": "Single points on those structures in def2-TZVPD, with no counterpoise correction. ωB97M-V is the main method, and each molecule has the spin that is lowest in it. Open shells are unrestricted, and so is a singlet saddle, pair's complex or molecule with a partly filled d shell, where ωB97X-D3(BJ) finds that lower. Those states were tested for stability only in that functional, from which the others start. The d⁰ molecules of Cr, Ru and Os were tested too, unless a doubt says otherwise, but are taken as open shells only where all four functionals prefer that by 8 kJ/mol or more, since exact exchange favours it. Other singlet molecules are restricted and untested. r²SCAN has no exact exchange, and usually puts barriers too low. Spin–orbit coupling is left out, but for the levels of free O, OH and halogen atoms, which are from separate first-order PBE0 runs in our DFT code.", "thermal_terms": "Ideal gases at 1 bar, of rigid rotors with unscaled harmonic vibrations, each in one conformer. The entropy of modes under about 100 cm⁻¹ is damped by Grimme's formula. All the methods share these terms.", "rates": "Transition-state theory from the free reactants over each saddle, with Eckart's tunnelling. That is in series with their meeting, as hard spheres 5 Å across, and with the products' parting, by detailed balance with such a meeting (or for a single product, with its falling apart at kT/h). They're forward rates, in the limit of high pressure, with any complex in a steady state. An error of 10 kJ/mol changes one eightfold at 300 °C. The shared entropies' error can be tenfold too, and isn't in the spread."}, "known_errors": ["Against measurements on small molecules, ωB97M-V missed three of our five marks. Its reaction enthalpies are off by 7 kJ/mol on average (8%) in 27 cases with no transition metal, which passed, and by 20 (24%) in 14 with one, which missed. Its 16 rates of abstraction are off threefold on average, which passed. Its 12 other rates are off twentyfold, and their changes between like cases by 106%, which missed. The worst are its only two of transition metals: Ti(NMe2)4 with NH3 is ten million times too slow, for no known reason, and Fe(CO)4 with H2, which changes spin, 20,000 times too fast. Its 20 activation energies are off by 7 kJ/mol (42%), which missed. In that order CCSD(T), which lacks that Ti case, is off by 6%, 16%, elevenfold, eightfold and 21%. Four more cases have no calculated rate. Nearly all the rates are of silanes and germanes, and none is of Mo, W, Ru, Rh or Ir, nor of an exchange between centres, a silylation, an addition to an oxo or a transfer of O.", "In 47 random cases with a rate, most of them small, a separate search from other random starts gave one over ten times higher in 1 (2%), by 300,000 times, and over ten times lower in 2.", "DFT refines only the potential's lowest saddle for a stage, unless that fails. ", "No site's model was checked against a measurement on a surface. So a small difference between two sites may be chance."], "molecules": {"MoH2Cp2": {"spin": "singlet", "reacting_bonds": ["Mo–C 2.22 Å, order 0.54; summed over that group's 5 donor atoms, 2.41"], "charges_e": ["Mo +0.35"], "dipole_D": 1.38, "symmetry_number": 2}, "SiCl(OSiH3)3": {"spin": "singlet", "reacting_bonds": ["Si–Cl 2.06 Å, order 1.12"], "charges_e": ["Si +0.57"], "dipole_D": 0.12, "symmetry_number": 3}, "MoH2CpCl": {"spin": "singlet", "reacting_bonds": ["Mo–Cl 2.25 Å, order 0.99"], "charges_e": ["Mo +0.41"], "dipole_D": 3.73, "symmetry_number": 1}, "Si(OSiH3)3(cyclo[CHCHCHCHCH])": {"spin": "singlet", "reacting_bonds": ["Si–C 1.87 Å, order 0.98"], "charges_e": ["Si +0.56"], "dipole_D": 0.71, "symmetry_number": 1}}, "reaction_enthalpy_at_298_K_kJ_mol": {"ωB97M-V": 194.9, "PW6B95-D3(BJ)": 197.2, "PBE0-D3(BJ)": 192.5, "r²SCAN-D4": 184.2, "range": "13.0 kJ/mol, 7% of their mean size", "signs": "agree"}, "of_which_zero_point_kJ_mol": -4.5, "reaction_entropy_at_298_K_J_mol_K": 16.8, "ωB97M-V_reaction_free_energy_at_1_bar_kJ_mol": {"100 °C": 188.2, "200 °C": 185.9, "300 °C": 183.5, "400 °C": 181.0}, "paths": [{"whole_spin": "singlet", "tries": 224, "path": "The lowest found. A lower one may exist.", "stages": [{"imaginary_mode_cm-1": "86i", "enthalpy_over_the_free_reactants_at_298_K_kJ_mol": {"ωB97M-V": 185.2, "PW6B95-D3(BJ)": 172.9, "PBE0-D3(BJ)": 176.2, "r²SCAN-D4": 175.5, "range": "12.3 kJ/mol, 7% of their mean size", "signs": "agree"}, "of_which_zero_point_kJ_mol": 8.3, "entropy_at_298_K_J_mol_K": -237.2, "parting": ["Mo–C 2.21 Å, order 0.69; summed over that group's 5 donor atoms, 2.46", "Si–Cl 2.78 Å, order 0.28"], "forming": ["Mo–Cl 3.31 Å, order 0.19", "Si–C 1.92 Å, order 0.89"], "charge_on_the_first_reactants_atoms_e": 0.52, "structure_Å": "Mo 0.00 0.00 0.00; C -0.02 -2.27 0.14; H -0.40 -2.82 1.00; C 1.32 -1.83 -0.04; H 2.14 -1.98 0.67; C 1.41 -1.22 -1.33; H 2.28 -0.75 -1.77; C 0.13 -1.31 -1.94; H -0.13 -0.90 -2.91; C -0.76 -1.93 -1.04; H -1.81 -2.14 -1.22; C 1.63 0.98 1.27; H 2.53 0.44 1.56; C 0.43 1.02 2.03; H 0.27 0.54 3.00; C -0.53 1.75 1.30; H -1.53 1.98 1.65; C 0.14 2.49 0.16; H 0.37 3.54 0.46; C 1.42 1.69 0.07; H 2.18 1.86 -0.70; H -1.67 0.08 0.01; H -0.65 -0.68 1.34; Si -2.41 1.47 -3.47; H -3.89 1.47 -3.62; H -1.97 0.06 -3.59; H -1.82 2.31 -4.53; O -2.15 2.06 -1.95; Si -1.08 3.05 -1.21; Cl 0.62 1.57 -2.84; O -2.10 3.80 -0.14; Si -3.74 3.79 -0.10; H -4.24 2.46 0.35; H -4.34 4.11 -1.42; H -4.17 4.81 0.89; O -0.48 4.27 -2.08; Si 0.68 4.63 -3.19; H 0.41 4.07 -4.53; H 2.04 4.28 -2.71; H 0.62 6.12 -3.31"}], "lowest_complexes_found": [{"what": "the reactants' complex", "enthalpy_over_the_free_reactants_at_298_K_kJ_mol": {"ωB97M-V": -34.6, "PW6B95-D3(BJ)": -38.8, "PBE0-D3(BJ)": -33.8, "r²SCAN-D4": -26.8, "range": "12.0 kJ/mol, 36% of their mean size", "signs": "agree"}, "entropy_at_298_K_J_mol_K": -186.0, "parting": ["Mo–C 2.22 Å, order 0.55; summed over that group's 5 donor atoms, 2.48", "Si–Cl 2.06 Å, order 1.09"], "forming": ["Mo–Cl 4.72 Å, order 0.00", "Si–C 4.29 Å, order 0.00"], "charge_on_the_first_reactants_atoms_e": 0.06}]}], "rates": {"°C": [100, 200, 300, 400], "log10_rate_constant_cm3_per_molecule_and_s": {"ωB97M-V": [-44.6, -38.9, -35.0, -32.3], "PW6B95-D3(BJ)": [-42.9, -37.5, -33.9, -31.4], "PBE0-D3(BJ)": [-43.4, -37.9, -34.2, -31.6], "r²SCAN-D4": [-43.3, -37.8, -34.2, -31.6], "range": [1.7, 1.4, 1.1, 0.9]}, "ωB97M-V_log10_chance_per_collision": [-35.0, -29.2, -25.5, -22.8], "ωB97M-V_limited_at_300_°C_by": "a saddle", "ωB97M-V_tunnelling_factor_at_the_highest_saddle": [1.0, 1.0, 1.0, 1.0]}, "run_times": ["search over shapes, conformers and spins, with the learned potential OrbMol-v2, 3 runs (14 to 23 atoms): 50 to 127 s each on 4 vCPUs (AMD EPYC, Intel Xeon).", "ωB97X-D3(BJ) relaxations and vibrations, and single points in four functionals, in PySCF, 2 runs (14 to 23 atoms): 888 to 2,501 s each on 8 vCPUs (AMD EPYC).", "ωB97X-D3(BJ) relaxations and vibrations, and single points in four functionals, in PySCF, 2 runs (17 to 26 atoms): 846 to 2,479 s each on 16 vCPUs (AMD EPYC).", "search over shapes, conformers and spins, with the learned potential OrbMol-v2 (26 atoms): 172 s on 16 vCPUs (AMD EPYC).", "search for a reaction's path, with the learned potential OrbMol-v2, 2 runs (40 atoms): 1,672 to 2,484 s each on 16 vCPUs (Intel Xeon).", "ωB97X-D3(BJ) saddle search and vibrations, and single points in four functionals, in PySCF (40 atoms): 12,330 s on 32 vCPUs (AMD EPYC).", "ωB97X-D3(BJ) relaxation of a complex, its vibrations, and single points in four functionals, in PySCF (40 atoms): 13,044 s on 32 vCPUs (AMD EPYC)."]}